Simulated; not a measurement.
{"reaction": "ReCl5 + SiCl3 → ReCl4 + SiCl4", "what": "Abstraction in the gas: SiCl3 takes Cl from Re.", "about": "One reaction of two uncharged molecules in the gas. The first is a precursor for atomic layer or chemical vapour deposition, a fragment of one or the product of its earlier exchanges, and the other a co-reactant, etchant, by-product or radical that it may meet. Such reactions run where doses overlap, and are only analogues of those on a surface. The reaction was listed by rule, so the same pair may react faster in another way, and its molecules may never have been made. Each is taken as a monomer, though some, such as BH3 and many of Al's, dimerise. Formulas show which atoms are joined, and no multiple bonds.", "method": {"program": "PySCF 2.15.1, in Gaussian basis sets with density fitting. Elements beyond Kr have scalar-relativistic core potentials, and lighter ones no relativity.", "search": "The learned potential OrbMol-v2 searched each molecule's shapes, conformers and spins. It sought the path from random guesses with the bonds half made, and by drawing the free molecules together, and followed each saddle down on both sides. Isomers of one complex are taken to interconvert freely.", "structures": "The lowest few forms of each molecule and the lowest path's saddles were relaxed in ωB97X-D3(BJ), in def2-TZVP with def2-SVP on C and H. So were that path's intermediates, and the reactants' complex and the deepest one where the potential binds them by over 34 kJ/mol, in one whole spin. That functional also gave the harmonic vibrations (by finite differences), the dipoles, the Mayer bond orders and the Hirshfeld charges, whose free atoms are spherical, spin-restricted Hartree–Fock ones. A structure that is marked as repeated is ωB97X-V's instead, as are its vibrations.", "energies": "Single points on those structures in def2-TZVPD, with no counterpoise correction. ωB97M-V is the main method, and each molecule has the spin that is lowest in it. Open shells are unrestricted, and so is a singlet saddle, pair's complex or molecule with a partly filled d shell, where ωB97X-D3(BJ) finds that lower. Those states were tested for stability only in that functional, from which the others start. The d⁰ molecules of Cr, Ru and Os were tested too, unless a doubt says otherwise, but are taken as open shells only where all four functionals prefer that by 8 kJ/mol or more, since exact exchange favours it. Other singlet molecules are restricted and untested. r²SCAN has no exact exchange, and usually puts barriers too low. Spin–orbit coupling is left out, but for the levels of free O, OH and halogen atoms, which are from separate first-order PBE0 runs in our DFT code.", "CCSD(T)": "On restricted Hartree–Fock orbitals with a frozen core, in def2-TZVPP, plus MP2's change on going to def2-QZVPP. It isn't extrapolated to a complete basis. Transition metals' outer s and p shells, and the d shells of Ga to Br and In to I, are correlated in these valence bases with no counterpoise correction, which overbinds their saddles and complexes (by up to 26 kJ/mol, or 39%, in a few tests in MP2).", "thermal_terms": "Ideal gases at 1 bar, of rigid rotors with unscaled harmonic vibrations, each in one conformer. The entropy of modes under about 100 cm⁻¹ is damped by Grimme's formula. All the methods share these terms.", "rates": "Transition-state theory from the free reactants over each saddle, with Eckart's tunnelling. That is in series with their meeting, as hard spheres 5 Å across, and with the products' parting, by detailed balance with such a meeting (or for a single product, with its falling apart at kT/h). They're forward rates, in the limit of high pressure, with any complex in a steady state. An error of 10 kJ/mol changes one eightfold at 300 °C. The shared entropies' error can be tenfold too, and isn't in the spread."}, "known_errors": ["Against measurements on small molecules, ωB97M-V missed three of our five marks. Its reaction enthalpies are off by 7 kJ/mol on average (8%) in 27 cases with no transition metal, which passed, and by 20 (24%) in 14 with one, which missed. Its 16 rates of abstraction are off threefold on average, which passed. Its 12 other rates are off twentyfold, and their changes between like cases by 106%, which missed. The worst are its only two of transition metals: Ti(NMe2)4 with NH3 is ten million times too slow, for no known reason, and Fe(CO)4 with H2, which changes spin, 20,000 times too fast. Its 20 activation energies are off by 7 kJ/mol (42%), which missed. In that order CCSD(T), which lacks that Ti case, is off by 6%, 16%, elevenfold, eightfold and 21%. Four more cases have no calculated rate. Nearly all the rates are of silanes and germanes, and none is of Mo, W, Ru, Rh or Ir, nor of an exchange between centres, a silylation, an addition to an oxo or a transfer of O.", "In 47 random cases with a rate, most of them small, a separate search from other random starts gave one over ten times higher in 1 (2%), by 300,000 times, and over ten times lower in 2.", "DFT refines only the potential's lowest saddle for a stage, unless that fails. "], "molecules": {"ReCl5": {"spin": "triplet", "other_spins_over_it_kJ_mol": {"singlet, as one determinant that mixes spins (⟨S²⟩ is 1.00 in ωB97M-V), so the pure spin's gap can be twice this": {"ωB97M-V": 32.3, "PW6B95-D3(BJ)": 27.5, "PBE0-D3(BJ)": 29.9, "r²SCAN-D4": 32.7}}, "reacting_bonds": ["Re–Cl 2.29 Å, order 1.04"], "charges_e": ["Re +0.46"], "dipole_D": 0.01, "symmetry_number": 6}, "SiCl3": {"spin": "doublet", "dipole_D": 0.59, "symmetry_number": 3}, "ReCl4": {"spin": "quartet", "other_spins_over_it_kJ_mol": {"doublet": {"ωB97M-V": 17.3, "PW6B95-D3(BJ)": 12.8, "PBE0-D3(BJ)": 22.9, "r²SCAN-D4": 31.2}}, "charges_e": ["Re +0.44"], "dipole_D": 0.0, "symmetry_number": 4}, "SiCl4": {"spin": "singlet", "reacting_bonds": ["Si–Cl 2.02 Å, order 1.25"], "charges_e": ["Si +0.34"], "dipole_D": 0.01, "symmetry_number": 12}}, "reaction_enthalpy_at_298_K_kJ_mol": {"ωB97M-V": -215.8, "PW6B95-D3(BJ)": -183.9, "PBE0-D3(BJ)": -181.4, "r²SCAN-D4": -164.1, "CCSD(T)": -196.2, "range": "51.7 kJ/mol, 27% of their mean size", "signs": "agree"}, "of_which_zero_point_kJ_mol": 0.6, "reaction_entropy_at_298_K_J_mol_K": -4.3, "ωB97M-V_reaction_free_energy_at_1_bar_kJ_mol": {"100 °C": -213.7, "200 °C": -212.4, "300 °C": -211.0, "400 °C": -209.5}, "paths": [{"whole_spin": "quartet", "tries": 80, "path": "The lowest found. A lower one may exist.", "stages": [{"no_saddle_in_DFT": "On the potential the free reactants can fall together into the products' complex with no barrier. ωB97X-D3(BJ) single points at 18 places on that approach, from -13 to -241 kJ/mol over those molecules in their lowest spins, rise by 8 kJ/mol, so there may be a barrier of up to about that, but a search from their top found no saddle of this reaction."}]}], "rates": {"no_saddle": "The methods enter only by the reaction's free energy, so their agreement says nothing of the rate's error.", "°C": [100, 200, 300, 400], "log10_rate_constant_cm3_per_molecule_and_s": {"hard spheres": [-9.7, -9.6, -9.6, -9.5]}, "ωB97M-V_log10_chance_per_collision": [0.0, 0.0, 0.0, 0.0], "ωB97M-V_limited_at_300_°C_by": "the reactants' meeting, so this is only a ceiling, and the need to line up can make the real rate far lower"}, "doubts": ["An open 5d shell has strong spin–orbit coupling, which is left out, and can move these energies by tens of kJ/mol.", "Some of these results are doubtful; see the notes after them."], "notes_on_the_results": {"doubts": ["A stage of the quartet path has no saddle in DFT, and its rate takes that stage to be no bottleneck."]}, "run_times": ["search over shapes, conformers and spins, with the learned potential OrbMol-v2, 4 runs (4 to 6 atoms): 10 to 32 s each on 4 vCPUs (AMD EPYC, Intel Xeon).", "ωB97X-D3(BJ) relaxations and vibrations, and single points in four functionals, in PySCF, 2 runs (5 to 6 atoms): 3,505 to 4,381 s each on 16 vCPUs (AMD EPYC).", "ωB97X-D3(BJ) relaxations and vibrations, and single points in four functionals, in PySCF (4 atoms): 217 s on 4 vCPUs (AMD EPYC).", "ωB97X-D3(BJ) relaxations and vibrations, and single points in four functionals, in PySCF (5 atoms): 105 s on 8 vCPUs (AMD EPYC).", "search for a reaction's path, with the learned potential OrbMol-v2 (10 atoms): 150 s on 16 vCPUs (AMD EPYC).", "ωB97X-D3(BJ) single points along a path, and a saddle search from its top, in PySCF (10 atoms): 9,209 s on 16 vCPUs (AMD EPYC).", "ωB97X-D3(BJ) relaxation of a complex, its vibrations, and single points in four functionals, in PySCF (10 atoms): 3,096 s on 16 vCPUs (AMD EPYC).", "ωB97X-V relaxation of a complex, its vibrations, and single points in four functionals, in PySCF (10 atoms): 3,629 s on 32 vCPUs (AMD EPYC).", "CCSD(T) in a triple-zeta basis, and MP2 in that and a quadruple-zeta one, in PySCF, 2 runs (5 to 6 atoms): 2,097 to 4,475 s each on 16 vCPUs (AMD EPYC).", "CCSD(T) in a triple-zeta basis, and MP2 in that and a quadruple-zeta one, in PySCF, 2 runs (4 to 5 atoms): 164 to 302 s each on 8 vCPUs (AMD EPYC)."]}